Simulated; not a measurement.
{"formula": "Ca2Si9B36C", "space_group": "Cm", "property": "phonon spectrum", "method": {"name": "harmonic phonons by finite displacements in r²SCAN", "program": "The DFT code for the forces and phonopy 4.13 for the interpolation, with our own scripts for the force constants and sums", "known_error": "In our tests on crystals that r²SCAN makes metals without moments, the entropy at 298 K was typically 2% from the measured one and at worst 13% too low (13 crystals), the highest optical frequency at Γ, without any longitudinal shift, typically 4% and at worst 14% (14), and the zone's boundary wasn't tested."}, "notes": ["The force constants are from frozen waves at 6 distinct wavevectors, on a superlattice that is at least 16 Å across.", "The electrons are smeared by 0.15 eV, which weakens any anomaly that comes from the Fermi surface.", "The sums over the modes are given whether or not the crystal survives to each temperature, and leave out anharmonicity, thermal expansion and the electrons' part.", "The k-points can move a metal's low modes far: in our tests a denser mesh raised one by half in one metal, and made a large imaginary one real in another.", "An instability that the Fermi surface causes between the calculated wavevectors could be missed, as could a weak one to a uniform strain.", "The Debye temperature is that of a Debye spectrum with the same mean frequency, and can lie far from the usual one, which rests on the sound waves.", "The dispersion's lines are in the reciprocal axes of the conventional cell, and run from Γ up to the wave that doubles the primitive cell. A point with * is interpolated, which is least sure for the lowest branches, and can make a real mode imaginary. Only the lowest and the highest modes are listed, and … stands for the rest.", "Wavevectors q are in the reciprocal axes of the conventional cell."], "caution": "The crystal's structure or ground state is in some doubt; see the notes after the results.", "structure": {"cell": {"a": 12.484, "b": 10.083, "c": 8.013, "beta": 105.21}, "sites": [["Ca", "4b", -0.0003, 0.2507, 0.0001], ["Si", "2a", 0.0123, 0, 0.8413], ["Si", "2a", 0.1797, 0, 0.071], ["Si", "2a", 0.3216, 0, 0.9285], ["Si", "2a", 0.4866, 0, 0.1627], ["Si", "2a", 0.7066, 0, 0.5454], ["Si", "4b", 0.2108, 0.1933, 0.2467], ["Si", "4b", 0.2871, 0.1941, 0.7553], ["B", "2a", 0.6274, 0, 0.0666], ["B", "2a", 0.7433, 0, 0.7999], ["B", "2a", 0.7664, 0, 0.2238], ["B", "2a", 0.8753, 0, 0.9453], ["B", "4b", 0.0096, 0.1518, 0.6739], ["B", "4b", 0.037, 0.084, 0.4781], ["B", "4b", 0.0524, 0.3228, 0.6992], ["B", "4b", 0.0892, 0.2145, 0.375], ["B", "4b", 0.0952, 0.3537, 0.507], ["B", "4b", 0.1289, 0.2002, 0.6075], ["B", "4b", 0.1409, 0.4097, 0.8757], ["B", "4b", 0.2168, 0.3572, 0.0907], ["B", "4b", 0.2844, 0.3552, 0.92], ["B", "4b", 0.3608, 0.4097, 0.1295], ["B", "4b", 0.3676, 0.2062, 0.3942], ["B", "4b", 0.3971, 0.3687, 0.4848], ["B", "4b", 0.4066, 0.2203, 0.6238], ["B", "4b", 0.4458, 0.3252, 0.3002], ["B", "4b", 0.4607, 0.0863, 0.5212], ["B", "4b", 0.4848, 0.1558, 0.324], ["C", "2a", 0.816, 0, 0.4347]], "relaxed_in": "r²SCAN", "starting_structure": "a guess, made by putting other elements into another crystal's structure, and relaxing or resizing it with learned potentials"}, "values": {"has_imaginary_modes": false, "highest_frequency_cm-1": 1101, "optical_frequencies_at_gamma_cm-1": [170, 174, 187, 189, 192, 201, 205, 209, 219, 235, 236, 254, 257, 273, 287, 299, 302, 315, 321, 323, 326, 339, 347, 348, 351, 358, 369, 372, 378, 381, 391, 392, 396, 399, 402, 407, 417, 421, 425, 425, 431, 439, 447, 453, 465, 473, 498, 514, 525, 525, 536, 540, 547, 558, 561, 565, 569, 569, 580, 585, 588, 592, 596, 600, 604, 605, 608, 622, 625, 634, 640, 641, 647, 661, 672, 673, 678, 682, 684, 688, 694, 695, 696, 698, 705, 706, 718, 721, 724, 729, 732, 733, 735, 739, 746, 747, 748, 753, 753, 755, 768, 769, 782, 785, 792, 792, 805, 807, 810, 815, 816, 821, 826, 829, 841, 845, 846, 849, 850, 851, 860, 864, 865, 870, 876, 884, 890, 892, 894, 911, 912, 924, 925, 929, 961, 961, 969, 1011, 1058, 1059, 1101], "frequencies_at_zone_boundary_cm-1": {"q = (1, 0, 0)": [123, 160, 166, 171, 177, 178, 183, 191, 203, 205, 211, 223, 225, 244, 246, 249, 266, 269, 277, 280, 301, 315, 316, 326, 326, 343, 350, 353, 358, 363, 365, 366, 378, 379, 392, 403, 403, 415, 419, 420, 421, 424, 432, 433, 444, 447, 456, 468, 471, 472, 490, 523, 527, 536, 551, 552, 553, 558, 565, 569, 574, 574, 577, 588, 592, 596, 602, 611, 614, 617, 629, 630, 639, 645, 652, 656, 662, 662, 671, 675, 686, 686, 690, 692, 696, 696, 701, 707, 711, 713, 720, 723, 724, 728, 729, 737, 740, 746, 748, 749, 750, 756, 759, 774, 780, 781, 788, 793, 795, 799, 805, 810, 814, 816, 826, 831, 833, 838, 841, 845, 846, 850, 856, 856, 867, 871, 872, 882, 885, 889, 892, 898, 906, 907, 916, 919, 927, 960, 961, 966, 1011, 1058, 1059, 1100], "q = (1/2, 1/2, 0)": [131, 140, 146, 150, 165, 176, 187, 200, 204, 210, 213, 221, 228, 229, 241, 243, 254, 273, 290, 302, 310, 315, 320, 330, 336, 344, 347, 356, 356, 363, 367, 373, 377, 386, 391, 396, 406, 412, 415, 418, 421, 428, 434, 437, 439, 448, 457, 459, 466, 471, 493, 526, 534, 542, 551, 552, 557, 558, 565, 569, 572, 576, 582, 586, 594, 598, 602, 606, 612, 617, 627, 630, 636, 636, 646, 649, 658, 668, 676, 683, 686, 689, 691, 693, 696, 698, 702, 704, 705, 707, 718, 720, 725, 729, 730, 738, 744, 745, 748, 749, 753, 759, 765, 769, 779, 781, 784, 789, 798, 803, 806, 808, 813, 817, 826, 828, 832, 841, 844, 848, 851, 852, 854, 857, 860, 865, 869, 872, 884, 888, 891, 898, 907, 912, 920, 924, 930, 960, 962, 967, 1017, 1058, 1059, 1099], "q = (0, 0, 1/2)": [134, 144, 153, 154, 170, 176, 185, 194, 200, 202, 213, 223, 226, 234, 247, 250, 254, 276, 284, 302, 311, 312, 324, 332, 334, 340, 347, 352, 357, 367, 370, 381, 385, 388, 389, 392, 407, 413, 415, 421, 422, 429, 431, 444, 445, 447, 448, 456, 458, 473, 489, 531, 536, 544, 553, 554, 554, 557, 558, 568, 572, 576, 578, 589, 590, 601, 605, 612, 616, 620, 631, 632, 633, 640, 648, 658, 658, 661, 677, 679, 682, 686, 689, 694, 696, 696, 700, 701, 711, 711, 716, 724, 724, 727, 730, 743, 743, 748, 748, 753, 756, 757, 757, 771, 772, 782, 786, 795, 797, 799, 808, 813, 816, 816, 822, 828, 828, 837, 843, 847, 849, 852, 854, 857, 868, 869, 873, 877, 888, 889, 899, 900, 911, 913, 917, 923, 931, 961, 962, 964, 1011, 1058, 1059, 1101], "q = (1/2, 1/2, 1/2)": [140, 153, 158, 172, 179, 181, 191, 193, 196, 198, 211, 213, 227, 239, 242, 251, 269, 282, 284, 290, 300, 311, 317, 327, 329, 336, 344, 351, 357, 361, 374, 377, 381, 388, 391, 394, 398, 412, 415, 417, 422, 425, 429, 436, 440, 445, 450, 465, 475, 481, 485, 522, 524, 538, 553, 555, 558, 563, 565, 566, 574, 578, 583, 590, 592, 596, 601, 607, 615, 618, 622, 629, 635, 642, 647, 656, 661, 672, 677, 682, 686, 686, 689, 691, 698, 699, 701, 704, 708, 710, 713, 722, 724, 730, 731, 736, 740, 746, 748, 749, 755, 761, 765, 767, 776, 779, 782, 789, 799, 801, 805, 807, 816, 821, 823, 832, 835, 839, 842, 846, 849, 851, 853, 855, 864, 868, 871, 878, 885, 891, 895, 900, 906, 910, 921, 922, 926, 959, 962, 964, 1017, 1058, 1060, 1099], "q = (1, 0, 1/2)": [146, 158, 160, 167, 178, 186, 188, 193, 194, 197, 198, 207, 214, 216, 233, 234, 268, 284, 284, 293, 302, 310, 318, 323, 331, 333, 344, 352, 360, 368, 376, 378, 382, 389, 395, 396, 398, 408, 411, 416, 417, 423, 433, 439, 453, 455, 456, 468, 478, 479, 488, 521, 522, 530, 539, 544, 551, 564, 567, 571, 572, 577, 582, 585, 587, 600, 603, 604, 605, 609, 624, 629, 634, 642, 648, 655, 669, 671, 674, 678, 685, 685, 689, 692, 697, 702, 702, 707, 708, 720, 721, 727, 730, 730, 733, 735, 737, 745, 746, 748, 750, 756, 763, 766, 773, 780, 783, 791, 792, 801, 804, 808, 815, 818, 827, 830, 830, 837, 838, 845, 849, 849, 853, 853, 866, 870, 874, 876, 888, 891, 894, 896, 905, 908, 916, 922, 925, 955, 960, 965, 1011, 1059, 1060, 1101]}, "dispersion_cm-1": {"(ζ, 0, 0)": {"ζ = 0": [0, 0, 0, 170, 174, 187, 189, 192, 201, 205, 209, 219, 235, 236, 254, 257, 273, "…", 969, 1011, 1058, 1059, 1101], "ζ = 1/2*": [81, 100, 150, 167, 172, 180, 182, 199, 200, 207, 208, 221, 229, 230, 238, "…", 967, 1011, 1058, 1059, 1101], "ζ = 1": [123, 160, 166, 171, 177, 178, 183, 191, 203, 205, 211, 223, 225, 244, 246, "…", 966, 1011, 1058, 1059, 1100]}, "(0, ζ, 0)": {"ζ = 0": [0, 0, 0, 170, 174, 187, 189, 192, 201, 205, 209, 219, 235, 236, 254, 257, 273, "…", 969, 1011, 1058, 1059, 1101], "ζ = 1/2*": [97, 114, 159, 170, 182, 184, 186, 186, 202, 209, 210, 221, 225, 229, 235, "…", 967, 1017, 1058, 1059, 1099], "ζ = 1": [123, 160, 166, 171, 177, 178, 183, 191, 203, 205, 211, 223, 225, 244, 246, "…", 966, 1011, 1058, 1059, 1100]}, "(0, 0, ζ)": {"ζ = 0": [0, 0, 0, 170, 174, 187, 189, 192, 201, 205, 209, 219, 235, 236, 254, 257, 273, "…", 969, 1011, 1058, 1059, 1101], "ζ = 1/4*": [78, 80, 117, 169, 172, 186, 186, 195, 201, 202, 209, 214, 233, 234, 248, "…", 967, 1011, 1058, 1059, 1101], "ζ = 1/2": [134, 144, 153, 154, 169, 176, 185, 194, 200, 202, 213, 223, 226, 234, 247, "…", 964, 1011, 1058, 1059, 1101]}}, "density_of_states": {"bin_width_cm-1": 100, "percent_of_modes": [0, 6, 8, 11, 10, 10, 14, 16, 16, 6, 2, 0]}, "mean_frequency_cm-1": 600, "mean_frequency_by_element_cm-1": {"Ca": 200, "Si": 358, "B": 679, "C": 711}, "debye_temperature_of_the_mean_frequency_K": 1151, "widest_gap_cm-1": 42, "branch_groups": [{"branches": 51, "range_cm-1": [0, 514], "kinetic_energy_percent": {"Si": 49, "B": 38, "Ca": 12}}, {"branches": 86, "range_cm-1": [520, 931], "kinetic_energy_percent": {"B": 96}}, {"branches": 3, "range_cm-1": [955, 969], "kinetic_energy_percent": {"B": 82, "C": 17}}, {"branches": 1, "range_cm-1": [1011, 1017], "kinetic_energy_percent": {"B": 99}}, {"branches": 2, "range_cm-1": [1058, 1060], "kinetic_energy_percent": {"B": 100}}, {"branches": 1, "range_cm-1": [1099, 1101], "kinetic_energy_percent": {"B": 100}}], "zero_point_energy_meV_per_atom": 111.6, "vibrational_free_energy_meV_per_atom": {"50 K": 112, "100 K": 111, "200 K": 109, "298 K": 102, "600 K": 55, "1000 K": -56}, "vibrational_entropy_J_per_K_mol_atoms": {"50 K": 0.1, "100 K": 1.0, "200 K": 4.4, "298 K": 8.7, "600 K": 20.8, "1000 K": 32.1}, "isochoric_heat_capacity_J_per_K_mol_atoms": {"50 K": 0.4, "100 K": 2.5, "200 K": 8.2, "298 K": 13.3, "600 K": 20.7, "1000 K": 23.3}, "isochoric_specific_heat_at_298_K_J_per_g_K": 0.869, "mean_on_site_force_constant_N_per_m": {"Ca": 103, "Si": 243, "B": 319, "C": 392}, "rms_displacement_along_one_axis_at_298_K_Å": {"Ca": 0.075, "Si": 0.061, "B": 0.062, "C": 0.057}, "rms_displacement_along_one_axis_at_0_K_Å": {"Ca": 0.047, "Si": 0.044, "B": 0.052, "C": 0.048}, "rms_displacement_by_axis_at_298_K_Å": {"Ca": {"a": 0.076, "b": 0.077, "c": 0.073}, "Si": {"a": 0.06, "b": 0.062, "c": 0.061}, "B": {"a": 0.062, "b": 0.062, "c": 0.061}, "C": {"a": 0.055, "b": 0.06, "c": 0.056}}}, "ground_state": {"method": "r²SCAN", "program": "dft", "energy_above_hull_meV_per_atom": 21, "magnetic_order": "none"}, "notes_on_the_results": {"notes": ["The zone's boundary is listed only where a wave doubles the cell. The softest mode there has 41% of its kinetic energy on B, 39% on Ca and 20% on Si. Ca moves furthest.", "The remaining notes are on the crystal's structure and ground state.", "The ground state's Fermi level lies about 0.3 eV below a gap of about 2.2 eV, with 2 holes between them for every 48 atoms. A functional without exact exchange, or a high symmetry, can spread out a carrier that the real crystal traps."]}, "run_times": {"this_property": ["r²SCAN single point, 674 runs: from 23 s (48 atoms, 96 k-points) to 4.6 min (96 atoms, 48 k-points) on 16 vCPUs (Intel Xeon), summing to 13 h.", "phonopy, phonon spectrum and thermal properties from given force constants (48 atoms): 6 s on 4 vCPUs (AMD EPYC).", "phonopy, phonon density of states from given force constants (48 atoms): 3 s on 4 vCPUs (AMD EPYC).", "phonopy, phonon dispersion from given force constants (48 atoms): 2 s on 4 vCPUs (AMD EPYC).", "Together these used 203 vCPU-hours."]}}